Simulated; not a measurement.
{"formula": "Sc2Si9B36C", "space_group": "Cm", "property": "surface energy and band edges", "of": {"face": "(1 1 0)", "terminations": ["B, with SiB2 at 0.18 Å beneath it as cut", "Sc, with SiB at 0.49 Å beneath it as cut"]}, "method": {"name": "r²SCAN on a slab, with HSE06 for the band edges that are marked so", "program": "dft", "known_error": "We haven't tested such a face's values against measurement."}, "notes": ["The surface stress is rough: in our test on one face of a metal, it went from 0.8 to 1.9 N/m with the mesh and the thickness.", "The slab's two sides differ, so its energy and stress are their means, and any pair of numbers is in the order of the terminations.", "The slab is bare and stoichiometric. A learned potential (PET-OMat) chose its cut and starting positions, from which r²SCAN relaxed it, with its middle held. A reconstruction may have been missed.", "The remaining notes are on the crystal's structure and ground state.", "In an intermetallic compound, boride, carbide or silicide of a transition metal, the gap in r²SCAN can be too wide as well as too narrow."], "caution": "Some of these results are doubtful; see the notes after them.", "values": {"mean_surface_energy_J_per_m2": 2.47, "ionisation_energy_eV": null, "electron_affinity_eV": null, "mean_tensile_surface_stress_averaged_over_directions_N_per_m": 1.0, "outer_atoms_move_out_from_slab_middle_A": [{"B": -0.15}, {"Sc": -0.41}]}, "structure": {"cell": {"a": 12.399, "b": 10.061, "c": 7.943, "beta": 105.45}, "sites": [["Sc", "4b", 0.0019, 0.2509, -0.0027], ["Si", "2a", 0.0119, 0, 0.8411], ["Si", "2a", 0.1763, 0, 0.0739], ["Si", "2a", 0.3184, 0, 0.9287], ["Si", "2a", 0.4858, 0, 0.1551], ["Si", "2a", 0.7946, 0, 0.4569], ["Si", "4b", 0.2093, 0.1948, 0.2438], ["Si", "4b", 0.2911, 0.1936, 0.7571], ["B", "2a", 0.6235, 0, 0.0542], ["B", "2a", 0.7326, 0, 0.7739], ["B", "2a", 0.755, 0, 0.2043], ["B", "2a", 0.8715, 0, 0.9352], ["B", "4b", 0.0143, 0.157, 0.6777], ["B", "4b", 0.0385, 0.0865, 0.4805], ["B", "4b", 0.0528, 0.3248, 0.7011], ["B", "4b", 0.0925, 0.2211, 0.3774], ["B", "4b", 0.1029, 0.3708, 0.5168], ["B", "4b", 0.1326, 0.2069, 0.6082], ["B", "4b", 0.138, 0.4097, 0.8716], ["B", "4b", 0.2133, 0.3548, 0.0799], ["B", "4b", 0.2834, 0.3563, 0.9104], ["B", "4b", 0.3584, 0.4094, 0.1245], ["B", "4b", 0.3694, 0.1999, 0.3924], ["B", "4b", 0.4013, 0.3545, 0.4944], ["B", "4b", 0.4098, 0.214, 0.6261], ["B", "4b", 0.4469, 0.3213, 0.3013], ["B", "4b", 0.4616, 0.0837, 0.5226], ["B", "4b", 0.4893, 0.1516, 0.3264], ["C", "2a", 0.6826, 0, 0.5656]], "relaxed_in": "r²SCAN", "starting_structure": "a guess, made by putting other elements into another crystal's structure, and relaxing or resizing it with learned potentials", "slab": {"atoms": 144, "thickness_A": 23.1, "surface_cell": {"a": 7.94, "b": 7.98, "gamma": 78.1}}}, "ground_state": {"method": "r²SCAN", "program": "dft", "energy_above_hull_meV_per_atom": 0, "magnetic_order": "none"}, "notes_on_the_results": {"notes": ["Once relaxed, the slab seems to have an electric field inside, which tilts its levels from one face to the other. So its levels are unreliable, and aren't given as values.", "Relaxing moves B atoms by up to 1.2 Å, so the values are of a face that has rearranged, and may no longer end as it was cut.", "The slab has next to no gap, because its faces have states of their own or charge passes between them. Moments or a larger reconstruction could open a gap and lower the energy.", "The cut breaks 16.1 B–B (1.75 to 1.80 Å), 9.7 Sc–B (2.75 to 2.97 Å), 4.8 Si–Si (2.35 Å) and 1.6 Sc–Si (3.27 Å) bonds per nm², besides 3.2 Sc–Si (2.83 to 2.85 Å) contacts, for the two new faces together.", "Another cut of this face gives 2.38 J/m², as the mean of its two sides."]}, "run_times": {"this_property": ["The learned potential PET-OMat, first guess at the structure, which DFT may not use (48 atoms): 18 s on 4 vCPUs (AMD EPYC).", "The learned potential PET-OMat, screening and relaxations of candidate slabs, 4 runs: from 2.6 min (at most 128 atoms, 1 face) to 5.9 min (at most 200 atoms, 7 faces) on 16 vCPUs, summing to 16 min.", "r²SCAN single point, 31 runs: from 16 s (96 atoms, 4 k-points, cell with vacuum) to 4.2 min (144 atoms, 49 k-points, cell with vacuum) on 16 vCPUs, summing to 54 min.", "r²SCAN relaxation in a fixed cell, 15 runs (cell with vacuum): from 42 s (96 atoms, 9 k-points, 7 steps) to 4.8 min (144 atoms, 25 k-points, 8 steps) on 16 vCPUs, summing to 31 min.", "HSE06 single point with band energies (48 atoms, 45 k-points, bands at 4 k-points): 51 s on 32 vCPUs (AMD EPYC).", "r²SCAN single point with band energies, 4 runs: from 14 s (48 atoms, 48 k-points, bands at 1 k-point) to 4.9 min (144 atoms, 49 k-points, bands at 20 k-points, cell with vacuum) on 16 vCPUs (AMD EPYC), summing to 10 min.", "HSE06 single point, 5 runs (96 atoms, cell with vacuum): from 97 s (4 k-points) to 3.4 min (9 k-points) on 16 vCPUs (AMD EPYC), summing to 12 min.", "Together these used 33 vCPU-hours.", "These runs were for 5 cuts of its faces together."]}}